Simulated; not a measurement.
{"series": "Wet etching by HF₂⁻, with no further water molecules: Si–SiH₃, with H or OH on the centre", "what_changes": "the number of OH groups on the centre", "about": "These values are gathered from the members' own records, and the series may have further members that aren't given here. A pair of members is compared in the methods that have both. The methods disagree on it if two put it in opposite orders, each by more than any stated margin, and it's otherwise too close to tell if one is within that margin. Signs are counted likewise. A percentage is null where the mean size is within the margin. Agreement between methods doesn't show that they're right.", "quantities": [{"quantity": "the free-energy barrier at 25 °C, in kJ/mol, as the largest rise from the separate reactants, their complex or an intermediate", "methods_and_checks": ["Each cluster is a free molecule, whose name gives the bond that breaks after a dash, or as atoms 1 and 2 of its SMILES, and one step's rate isn't a film's etch rate. The functionals' values are def2-TZVPD single points by PySCF 2.15.1, in SMD water unless another continuum is named, on B3LYP-D4's structures, which a learned potential proposed, and with B3LYP-D4's vibrations. Any CCSD(T) is Psi4 1.11's DLPNO, with MP2's correction to the basis limit and ωB97M-V's solvation. The separate reactants are the cluster alone, and the etchant with its waters, each at 1 mol/L but for water, which is pure. Every method's barrier is along the path whose top is the lowest found by ωB97M-V, though it may start from a minimum beside that path, and every method's highest free energy is on that same path, which needn't be the lowest by the other methods. These calculations missed their check against measurements. ωB97M-V's barriers are 13 kJ/mol (17%) off on average for molecules in water, and order 49 of 53 clearly different pairs rightly, but its differences are about as far off as the measured ones are large. Against films' etch rates it's 27 kJ/mol (30%) off for Si, Ge and their compounds, and 44 (54%) too low for metals' oxides. It orders only 24 of 35 clear pairs of films rightly, and wrongly makes nitride faster than silica in dilute HF, and Ge slower than Si in H₂O₂.", "The continuum alone hydrates a small ion too weakly, so with few waters the separate reactants lie too high, by tens of kJ/mol where there are none, and the levels above them are too low. The barrier can still be much higher, with so little water to carry a proton or hydrate the group that leaves."], "members": [{"member": "SiH₃–SiH₃", "note": "Associative. Its record lists a doubt.", "ωB97M-V": 70.9, "PBE0-D3(BJ)": 75.7, "r²SCAN-D4": 72.3, "LC-ωPBE-D3(BJ)": 88.3, "CCSD(T)": 75.1, "ωB97M-V in C-PCM": 71.0}, {"member": "Si(OH)₃–SiH₃", "note": "Associative. Its record lists a doubt.", "ωB97M-V": 40.8, "PBE0-D3(BJ)": 50.7, "r²SCAN-D4": 51.6, "LC-ωPBE-D3(BJ)": 63.3, "CCSD(T)": 40.8, "ωB97M-V in C-PCM": 37.6}], "agreement": {"margin": 4.0, "all methods": {"on_each_member's_sign": {"agree": 2, "disagree": 0}, "on_each_pair's_order": {"agree": 1, "disagree": 0}}, "PBE0-D3(BJ) against ωB97M-V": {"on_each_member's_sign": {"agree": 2, "disagree": 0}, "on_each_pair's_order": {"agree": 1, "disagree": 0}, "mean_difference": 7.35, "mean_absolute_difference_as_percent_of_the_mean_size": 13.2, "mean_absolute_difference_in_changes_between_members_as_percent_of_their_mean_size": 16.9}, "r²SCAN-D4 against ωB97M-V": {"on_each_member's_sign": {"agree": 2, "disagree": 0}, "on_each_pair's_order": {"agree": 1, "disagree": 0}, "mean_difference": 6.1, "mean_absolute_difference_as_percent_of_the_mean_size": 10.9, "mean_absolute_difference_in_changes_between_members_as_percent_of_their_mean_size": 31.2}, "LC-ωPBE-D3(BJ) against ωB97M-V": {"on_each_member's_sign": {"agree": 2, "disagree": 0}, "on_each_pair's_order": {"agree": 1, "disagree": 0}, "mean_difference": 19.9, "mean_absolute_difference_as_percent_of_the_mean_size": 35.7, "mean_absolute_difference_in_changes_between_members_as_percent_of_their_mean_size": 16.9}, "CCSD(T) against ωB97M-V": {"on_each_member's_sign": {"agree": 2, "disagree": 0}, "on_each_pair's_order": {"agree": 1, "disagree": 0}, "mean_difference": 2.1, "mean_absolute_difference_as_percent_of_the_mean_size": 3.8, "mean_absolute_difference_in_changes_between_members_as_percent_of_their_mean_size": 14.0}, "ωB97M-V in C-PCM against ωB97M-V": {"on_each_member's_sign": {"agree": 2, "disagree": 0}, "on_each_pair's_order": {"agree": 1, "disagree": 0}, "mean_difference": -1.55, "mean_absolute_difference_as_percent_of_the_mean_size": 3.0, "mean_absolute_difference_in_changes_between_members_as_percent_of_their_mean_size": 11.0}}}, {"quantity": "the path's highest free energy above the separate reactants at 25 °C, in kJ/mol", "methods_and_checks": ["Each cluster is a free molecule, whose name gives the bond that breaks after a dash, or as atoms 1 and 2 of its SMILES, and one step's rate isn't a film's etch rate. The functionals' values are def2-TZVPD single points by PySCF 2.15.1, in SMD water unless another continuum is named, on B3LYP-D4's structures, which a learned potential proposed, and with B3LYP-D4's vibrations. Any CCSD(T) is Psi4 1.11's DLPNO, with MP2's correction to the basis limit and ωB97M-V's solvation. The separate reactants are the cluster alone, and the etchant with its waters, each at 1 mol/L but for water, which is pure. Every method's barrier is along the path whose top is the lowest found by ωB97M-V, though it may start from a minimum beside that path, and every method's highest free energy is on that same path, which needn't be the lowest by the other methods. These calculations missed their check against measurements. ωB97M-V's barriers are 13 kJ/mol (17%) off on average for molecules in water, and order 49 of 53 clearly different pairs rightly, but its differences are about as far off as the measured ones are large. Against films' etch rates it's 27 kJ/mol (30%) off for Si, Ge and their compounds, and 44 (54%) too low for metals' oxides. It orders only 24 of 35 clear pairs of films rightly, and wrongly makes nitride faster than silica in dilute HF, and Ge slower than Si in H₂O₂.", "The continuum alone hydrates a small ion too weakly, so with few waters the separate reactants lie too high, by tens of kJ/mol where there are none, and the levels above them are too low. The barrier can still be much higher, with so little water to carry a proton or hydrate the group that leaves."], "members": [{"member": "SiH₃–SiH₃", "ωB97M-V": 70.9, "PBE0-D3(BJ)": 75.7, "r²SCAN-D4": 72.3, "LC-ωPBE-D3(BJ)": 88.3, "CCSD(T)": 75.1, "ωB97M-V in C-PCM": 71.0}, {"member": "Si(OH)₃–SiH₃", "ωB97M-V": 34.7, "PBE0-D3(BJ)": 43.0, "r²SCAN-D4": 37.9, "LC-ωPBE-D3(BJ)": 62.5, "CCSD(T)": 34.8, "ωB97M-V in C-PCM": 31.5}], "agreement": {"margin": 4.0, "all methods": {"on_each_member's_sign": {"agree": 2, "disagree": 0}, "on_each_pair's_order": {"agree": 1, "disagree": 0}}, "PBE0-D3(BJ) against ωB97M-V": {"on_each_member's_sign": {"agree": 2, "disagree": 0}, "on_each_pair's_order": {"agree": 1, "disagree": 0}, "mean_difference": 6.55, "mean_absolute_difference_as_percent_of_the_mean_size": 12.4, "mean_absolute_difference_in_changes_between_members_as_percent_of_their_mean_size": 9.7}, "r²SCAN-D4 against ωB97M-V": {"on_each_member's_sign": {"agree": 2, "disagree": 0}, "on_each_pair's_order": {"agree": 1, "disagree": 0}, "mean_difference": 2.3, "mean_absolute_difference_as_percent_of_the_mean_size": 4.4, "mean_absolute_difference_in_changes_between_members_as_percent_of_their_mean_size": 5.0}, "LC-ωPBE-D3(BJ) against ωB97M-V": {"on_each_member's_sign": {"agree": 2, "disagree": 0}, "on_each_pair's_order": {"agree": 1, "disagree": 0}, "mean_difference": 22.6, "mean_absolute_difference_as_percent_of_the_mean_size": 42.8, "mean_absolute_difference_in_changes_between_members_as_percent_of_their_mean_size": 28.7}, "CCSD(T) against ωB97M-V": {"on_each_member's_sign": {"agree": 2, "disagree": 0}, "on_each_pair's_order": {"agree": 1, "disagree": 0}, "mean_difference": 2.15, "mean_absolute_difference_as_percent_of_the_mean_size": 4.1, "mean_absolute_difference_in_changes_between_members_as_percent_of_their_mean_size": 11.3}, "ωB97M-V in C-PCM against ωB97M-V": {"on_each_member's_sign": {"agree": 2, "disagree": 0}, "on_each_pair's_order": {"agree": 1, "disagree": 0}, "mean_difference": -1.55, "mean_absolute_difference_as_percent_of_the_mean_size": 3.1, "mean_absolute_difference_in_changes_between_members_as_percent_of_their_mean_size": 9.1}}}]}